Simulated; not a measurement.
{"series": "Paramagnetic pairs with Mg on a site of Si in α-quartz SiO₂, at the charge +1", "what_changes": "its partner (a small v is a vacancy)", "about": "These values are gathered from the members' own records, and the series may have further members that aren't given here. A pair of members is compared in the methods that have both. The methods disagree on it if two put it in opposite orders, each by more than any stated margin, and it's otherwise too close to tell if one is within that margin. Signs are counted likewise. A percentage is null where the mean size is within the margin. Agreement between methods doesn't show that they're right.", "quantities": [{"quantity": "the principal hyperfine coupling of ¹⁷O, for the shell and along the axis where it's largest in HSE06, in MHz", "methods_and_checks": ["These are calculated by DFT in VASP, in HSE06, a dielectric-dependent PBE0, r²SCAN and PBEsol, all at HSE06's static structure, with no spin–orbit coupling. Even in the hybrids, a small isotropic part can be off by tens of per cent or more for that reason, as each record's tests on radicals show. Each cell has one k-point. For the same spin density a coupling goes as 1/S. Against measured couplings, HSE06's median error in size was 7% for nuclei other than transition-metal guests' own, which passed our check, and 39% for those, which missed it: d³ and d⁵ ions were too small, and the d⁷ and d⁸ ions of Co, Ni and Cu too large."], "members": [{"member": "Li_i, S = 1", "note": "another state is close", "HSE06": -151.0, "DD-PBE0": -164.0, "r²SCAN": -162.0, "PBEsol": -103.0}, {"member": "N_O, S = 1", "HSE06": -51.5, "DD-PBE0": -58.4, "PBEsol": -37.5}, {"member": "S_O, S = 1/2", "note": "never the lowest charge", "HSE06": -86.7, "DD-PBE0": -85.1, "r²SCAN": -97.5, "PBEsol": -84.2}, {"member": "v_O, S = 1/2", "HSE06": -296.0, "DD-PBE0": -330.0, "r²SCAN": -288.0, "PBEsol": -182.0}]}, {"quantity": "the principal hyperfine coupling of ²⁹Si, for the shell and along the axis where it's largest in HSE06, in MHz", "methods_and_checks": ["These are calculated by DFT in VASP, in HSE06, a dielectric-dependent PBE0, r²SCAN and PBEsol, all at HSE06's static structure, with no spin–orbit coupling. Even in the hybrids, a small isotropic part can be off by tens of per cent or more for that reason, as each record's tests on radicals show. Each cell has one k-point. For the same spin density a coupling goes as 1/S. Against measured couplings, HSE06's median error in size was 7% for nuclei other than transition-metal guests' own, which passed our check, and 39% for those, which missed it: d³ and d⁵ ions were too small, and the d⁷ and d⁸ ions of Co, Ni and Cu too large."], "members": [{"member": "Li_i, S = 1", "note": "another state is close", "HSE06": 17.5, "DD-PBE0": 17.9, "r²SCAN": 17.6, "PBEsol": 15.1}, {"member": "N_O, S = 1", "HSE06": -24.8, "DD-PBE0": -20.2, "r²SCAN": -23.0, "PBEsol": -32.1}, {"member": "S_O, S = 1/2", "note": "never the lowest charge", "HSE06": 17.5, "DD-PBE0": 19.9, "r²SCAN": 21.9, "PBEsol": 14.9}, {"member": "v_O, S = 1/2", "HSE06": 34.0, "DD-PBE0": 36.1, "r²SCAN": 31.3, "PBEsol": 25.1}], "agreement": {"margin": 1.0, "all methods": {"on_each_member's_sign": {"agree": 4, "disagree": 0}, "on_each_pair's_order": {"agree": 5, "disagree": 0, "too_close_to_tell": 1}}, "DD-PBE0 against HSE06": {"on_each_member's_sign": {"agree": 4, "disagree": 0}, "on_each_pair's_order": {"agree": 5, "disagree": 0, "too_close_to_tell": 1}, "mean_difference": 2.38, "mean_absolute_difference_as_percent_of_the_mean_size": 10.1, "mean_absolute_difference_in_changes_between_members_as_percent_of_their_mean_size": 7.3}, "r²SCAN against HSE06": {"on_each_member's_sign": {"agree": 4, "disagree": 0}, "on_each_pair's_order": {"agree": 5, "disagree": 0, "too_close_to_tell": 1}, "mean_difference": 0.9, "mean_absolute_difference_as_percent_of_the_mean_size": 9.6, "mean_absolute_difference_in_changes_between_members_as_percent_of_their_mean_size": 13.0}, "PBEsol against HSE06": {"on_each_member's_sign": {"agree": 4, "disagree": 0}, "on_each_pair's_order": {"agree": 5, "disagree": 0, "too_close_to_tell": 1}, "mean_difference": -5.3, "mean_absolute_difference_as_percent_of_the_mean_size": 22.6, "mean_absolute_difference_in_changes_between_members_as_percent_of_their_mean_size": 13.7}}}]}